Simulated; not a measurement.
{"formula": "GeNb2O6", "space_group": "Cc", "property": "infrared spectrum", "method": {"name": "r²SCAN, from the harmonic vibrations at Γ and the Born charges", "program": "dft", "known_error": "In our tests of r²SCAN on 200 measured infrared and Raman lines of 41 crystals, half of the frequencies were within 1.6% and nine in ten within 7%, soft ones worst, but no intensity was compared with a measurement."}, "notes": ["By symmetry, the optical modes are 25A′ + 26A″, seen in both Raman and infrared spectra.", "Only a few kinds of bond are examined in naming a mode's motion, so it may also stretch others.", "The lines are at their harmonic, transverse frequencies. Stability away from Γ wasn't calculated. Intensities are areas, averaged over directions and for a mole of the formula as it's written. A relative one has the largest as 100. Brackets give the direction of the field that is absorbed. Only the main shares of the kinetic energy are given.", "The remaining notes are on the crystal's structure and ground state.", "The gap in r²SCAN is typically 20 to 30% too narrow, by our tests."], "values": {"infrared_active_lines": 51, "strongest_line_cm-1": 485, "its_intensity_km_per_mol": 2853, "total_intensity_km_per_mol": 17257, "highest_polar_longitudinal_frequency_cm-1": 925, "lines": [{"frequency_cm-1": 86, "symmetry": "A′ (⊥ b)", "relative_intensity": 0, "raman_active": true, "kinetic_energy": "Ge 66%, Nb 24%"}, {"frequency_cm-1": 104, "symmetry": "A′ (⊥ b)", "relative_intensity": 2, "raman_active": true, "kinetic_energy": "Nb 61%, O 31%"}, {"frequency_cm-1": 115, "symmetry": "A″ (∥ b)", "relative_intensity": 4, "raman_active": true, "kinetic_energy": "Nb 49%, Ge 39%"}, {"frequency_cm-1": 124, "symmetry": "A″ (∥ b)", "relative_intensity": 4, "raman_active": true, "kinetic_energy": "Nb 51%, Ge 43%"}, {"frequency_cm-1": 134, "symmetry": "A′ (⊥ b)", "relative_intensity": 3, "raman_active": true, "kinetic_energy": "O 50%, Ge 31%, Nb 20%"}, {"frequency_cm-1": 137, "symmetry": "A″ (∥ b)", "relative_intensity": 0, "raman_active": true, "kinetic_energy": "Ge 46%, Nb 40%"}, {"frequency_cm-1": 142, "symmetry": "A″ (∥ b)", "relative_intensity": 0, "raman_active": true, "kinetic_energy": "Nb 48%, Ge 43%"}, {"frequency_cm-1": 158, "symmetry": "A′ (⊥ b)", "relative_intensity": 40, "raman_active": true, "kinetic_energy": "O 55%, Ge 28%, Nb 17%"}, {"frequency_cm-1": 166, "symmetry": "A′ (⊥ b)", "relative_intensity": 1, "raman_active": true, "kinetic_energy": "O 55%, Ge 26%, Nb 19%"}, {"frequency_cm-1": 184, "symmetry": "A″ (∥ b)", "relative_intensity": 1, "raman_active": true, "kinetic_energy": "O 48%, Nb 36%, Ge 16%"}, {"frequency_cm-1": 192, "symmetry": "A′ (⊥ b)", "relative_intensity": 1, "raman_active": true, "kinetic_energy": "O 66%, Nb 30%"}, {"frequency_cm-1": 197, "symmetry": "A″ (∥ b)", "relative_intensity": 48, "raman_active": true, "kinetic_energy": "O 69%, Nb 24%"}, {"frequency_cm-1": 210, "symmetry": "A′ (⊥ b)", "relative_intensity": 6, "raman_active": true, "kinetic_energy": "O 40%, Nb 37%, Ge 23%"}, {"frequency_cm-1": 216, "symmetry": "A′ (⊥ b)", "relative_intensity": 14, "raman_active": true, "kinetic_energy": "O 75%"}, {"frequency_cm-1": 217, "symmetry": "A″ (∥ b)", "relative_intensity": 17, "raman_active": true, "kinetic_energy": "O 37%, Ge 34%, Nb 29%"}, {"frequency_cm-1": 231, "symmetry": "A″ (∥ b)", "relative_intensity": 0, "raman_active": true, "kinetic_energy": "O 77%"}, {"frequency_cm-1": 241, "symmetry": "A′ (⊥ b)", "relative_intensity": 2, "raman_active": true, "kinetic_energy": "Nb 51%, O 48%"}, {"frequency_cm-1": 253, "symmetry": "A′ (⊥ b)", "relative_intensity": 6, "raman_active": true, "kinetic_energy": "O 96%"}, {"frequency_cm-1": 254, "symmetry": "A″ (∥ b)", "relative_intensity": 0, "raman_active": true, "kinetic_energy": "O 67%, Nb 26%"}, {"frequency_cm-1": 266, "symmetry": "A″ (∥ b)", "relative_intensity": 1, "raman_active": true, "kinetic_energy": "O 61%, Nb 38%"}, {"frequency_cm-1": 274, "symmetry": "A′ (⊥ b)", "relative_intensity": 40, "raman_active": true, "kinetic_energy": "O 77%, Nb 18%"}, {"frequency_cm-1": 274, "symmetry": "A″ (∥ b)", "relative_intensity": 21, "raman_active": true, "kinetic_energy": "O 65%, Nb 33%"}, {"frequency_cm-1": 297, "symmetry": "A′ (⊥ b)", "relative_intensity": 11, "raman_active": true, "kinetic_energy": "O 52%, Nb 36%"}, {"frequency_cm-1": 305, "symmetry": "A′ (⊥ b)", "relative_intensity": 0, "raman_active": true, "kinetic_energy": "O 69%, Nb 26%"}, {"frequency_cm-1": 315, "symmetry": "A″ (∥ b)", "relative_intensity": 0, "raman_active": true, "kinetic_energy": "O 63%, Nb 31%"}, {"frequency_cm-1": 331, "symmetry": "A′ (⊥ b)", "relative_intensity": 16, "raman_active": true, "kinetic_energy": "O 63%, Nb 29%"}, {"frequency_cm-1": 339, "symmetry": "A″ (∥ b)", "relative_intensity": 0, "raman_active": true, "kinetic_energy": "O 86%"}, {"frequency_cm-1": 344, "symmetry": "A″ (∥ b)", "relative_intensity": 0, "raman_active": true, "kinetic_energy": "O 80%"}, {"frequency_cm-1": 347, "symmetry": "A′ (⊥ b)", "relative_intensity": 21, "raman_active": true, "kinetic_energy": "O 85%", "motion": "stretches Ge–O"}, {"frequency_cm-1": 376, "symmetry": "A′ (⊥ b)", "relative_intensity": 6, "raman_active": true, "kinetic_energy": "O 63%, Nb 23%"}, {"frequency_cm-1": 381, "symmetry": "A″ (∥ b)", "relative_intensity": 0, "raman_active": true, "kinetic_energy": "O 65%, Nb 35%"}, {"frequency_cm-1": 384, "symmetry": "A′ (⊥ b)", "relative_intensity": 5, "raman_active": true, "kinetic_energy": "O 75%, Nb 22%"}, {"frequency_cm-1": 411, "symmetry": "A″ (∥ b)", "relative_intensity": 8, "raman_active": true, "kinetic_energy": "O 84%, Nb 16%"}, {"frequency_cm-1": 414, "symmetry": "A′ (⊥ b)", "relative_intensity": 5, "raman_active": true, "kinetic_energy": "O 97%"}, {"frequency_cm-1": 417, "symmetry": "A″ (∥ b)", "relative_intensity": 0, "raman_active": true, "kinetic_energy": "O 98%"}, {"frequency_cm-1": 432, "symmetry": "A″ (∥ b)", "relative_intensity": 5, "raman_active": true, "kinetic_energy": "O 96%"}, {"frequency_cm-1": 436, "symmetry": "A″ (∥ b)", "relative_intensity": 21, "raman_active": true, "kinetic_energy": "O 94%"}, {"frequency_cm-1": 440, "symmetry": "A′ (⊥ b)", "relative_intensity": 11, "raman_active": true, "kinetic_energy": "O 93%"}, {"frequency_cm-1": 468, "symmetry": "A″ (∥ b)", "relative_intensity": 27, "raman_active": true, "kinetic_energy": "O 89%", "motion": "stretches Nb–O"}, {"frequency_cm-1": 473, "symmetry": "A″ (∥ b)", "relative_intensity": 6, "raman_active": true, "kinetic_energy": "O 86%", "motion": "stretches Ge–O"}, {"frequency_cm-1": 485, "symmetry": "A′ (⊥ b)", "relative_intensity": 100, "raman_active": true, "kinetic_energy": "O 90%", "motion": "stretches Nb–O"}, {"frequency_cm-1": 544, "symmetry": "A″ (∥ b)", "relative_intensity": 0, "raman_active": true, "kinetic_energy": "O 92%", "motion": "stretches Nb–O"}, {"frequency_cm-1": 564, "symmetry": "A″ (∥ b)", "relative_intensity": 10, "raman_active": true, "kinetic_energy": "O 92%", "motion": "stretches Nb–O"}, {"frequency_cm-1": 572, "symmetry": "A′ (⊥ b)", "relative_intensity": 8, "raman_active": true, "kinetic_energy": "O 94%", "motion": "stretches Nb–O"}, {"frequency_cm-1": 635, "symmetry": "A′ (⊥ b)", "relative_intensity": 41, "raman_active": true, "kinetic_energy": "O 90%", "motion": "stretches Nb–O"}, {"frequency_cm-1": 693, "symmetry": "A″ (∥ b)", "relative_intensity": 29, "raman_active": true, "kinetic_energy": "O 88%", "motion": "stretches Nb–O"}, {"frequency_cm-1": 695, "symmetry": "A′ (⊥ b)", "relative_intensity": 0, "raman_active": true, "kinetic_energy": "O 95%", "motion": "stretches Nb–O"}, {"frequency_cm-1": 715, "symmetry": "A′ (⊥ b)", "relative_intensity": 36, "raman_active": true, "kinetic_energy": "O 86%", "motion": "stretches Nb–O"}, {"frequency_cm-1": 839, "symmetry": "A′ (⊥ b)", "relative_intensity": 10, "raman_active": true, "kinetic_energy": "O 90%", "motion": "stretches Nb–O and Ge–O"}, {"frequency_cm-1": 880, "symmetry": "A″ (∥ b)", "relative_intensity": 11, "raman_active": true, "kinetic_energy": "O 98%", "motion": "stretches Nb–O"}, {"frequency_cm-1": 910, "symmetry": "A″ (∥ b)", "relative_intensity": 0, "raman_active": true, "kinetic_energy": "O 97%", "motion": "stretches Nb–O"}]}, "structure": {"cell": {"a": 16.862, "b": 4.876, "c": 5.574, "beta": 89.99}, "sites": [["Ge", "4a", 0, 0.1895, 0], ["Nb", "4a", 0.1627, 0.2457, 0.3805], ["Nb", "4a", 0.3255, 0.2567, 0.0232], ["O", "4a", 0.0599, 0.077, 0.2946], ["O", "4a", 0.1321, 0.4588, 0.6309], ["O", "4a", 0.2083, 0.0612, 0.0457], ["O", "4a", 0.2713, 0.4371, 0.3423], ["O", "4a", 0.3483, 0.0415, 0.7598], ["O", "4a", 0.4213, 0.4253, 0.0756]], "relaxed_in": "r²SCAN", "starting_structure": "a guess, made by putting other elements into another crystal's structure, and relaxing or resizing it with learned potentials"}, "ground_state": {"method": "r²SCAN", "program": "dft", "energy_above_hull_meV_per_atom": 17, "magnetic_order": "none"}, "notes_on_the_results": {"notes": ["The Born charges, as means over directions and each element's atoms, are 3.03 for Ge, 7.22 for Nb and −2.91 for O. A line's dipole needn't follow from the mean Born charges, since their principal values run from 2.31 to 3.85 for Ge and from −6.38 to −0.87 for O."]}, "run_times": {"this_property": ["r²SCAN DFPT Γ-point phonons, permittivity and Born charges with their ground state (18 atoms, 72 k-points, further k-points of its own for the field's response): 89 s on 16 vCPUs (AMD EPYC)."]}}